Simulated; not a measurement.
{"material": "Pm-3m TbHg(110) on F-43m YNiBi(110)", "family": "metals on semiconductors and insulators", "design": {"substrate": "YNiBi", "film": "TbHg", "fit": 1}, "method": "One abrupt interface between two stoichiometric slabs in vacuum, at 0 K, with the film strained to the substrate. Indices are on the axes of each space group's standard setting. Each crystal was relaxed beforehand in r²SCAN+rVV10 in VASP. The learned potential PET-MAD ranked its faces and endings, and with D3 chose the arrangement, and but for magnetic metals and some other magnets set the film's thinning and inner displacements and each slab's far face, which DFT holds as they are. r²SCAN+rVV10 in our DFT code (PAW, 480 eV, dipole correction) relaxed up to 6 Å on each side of the interface, and the same atoms of each slab alone, for up to three pairs of endings. The values are those of the pair with the highest work of separation less the cost of its two cuts, which is the potential's less what the bare slabs gain in DFT. Band edges are those of the unstrained bulk crystals in HSE06, plus any spin–orbit shift from r²SCAN in VASP, lined up by the atoms' potentials in each slab's middle, and followed to the interface along any field there.", "check_against_measurements": {"summary": "The barriers were compared with published measurements on 249 pairs, whatever face was measured and with a pair's two barriers related by its measured gap, and were 0.45 eV off for electrons and 0.53 for holes (root mean square), with the largest misses on wide gaps. Their differences between two substrates under one metal beat predicting none, though for electrons only narrowly without the gaps of over 5 eV, but those between two metals on one substrate didn't: they were 0.44 eV off against 0.38, though 70% of those measured at 0.2 eV or more had the right sign. The works were compared with those of 62 pairs, mostly from liquid drops on ceramics or glass and then raised by 28% (the median by which the solid metals' calculated surface energies exceed their liquids' measured surface tensions), and were 0.76 J/m² too high on average, most of all on nitrides, SiC and diamond, and their differences were worse than predicting none (1.04 against 0.54 J/m²). The dipole is unchecked. Where two metals' barriers were calculated to differ by 0.65 eV or more, the measured difference was typically a third of that, so a ranking of metals is the calculation's, and may not hold in real contacts. The 25 electron barriers that were calculated at 0.6 eV or less, with 1.5 eV or more for holes, were 0.5 eV too low on average. About a fifth of the library was added after this comparison: most of its magnets, ordered alloys and semimetals, every crystal of over 24 atoms, and those with Pr, Nd or a noble gas. Eleven electron barriers with those metals, seven of them Cr's, were then 0.77 eV off, or 0.43 without Cr on BN, which was 2.2 eV too low. Three more were stopped unfinished.", "properties": {"electron barrier": {"bar": "missed, with an error in a change of substrate of 0.63 eV, against a bar of 0.40 and 1.31 for predicting no change", "least_change_taken_as_resolved": "0.65 eV"}, "hole barrier": {"bar": "missed, with an error in a change of substrate of 0.80 eV, against a bar of 0.40 and 1.71 for predicting no change", "least_change_taken_as_resolved": "0.8 eV"}}, "failed": {"a barrier's change between two metals on one substrate": "an error of 0.44 eV, against a bar of 0.40 and 0.38 for predicting no change", "work of separation": "an error in a change of 1.04 J/m², against a bar of 0.45 and 0.54 for predicting no change"}}, "known_limit": "Against measurements of liquid metals on crystals with a gap, this method's works of separation did worse than predicting no change. They are those of ideal, clean faces, and can be many times the measured ones, above all on diamond, SiC and nitrides. Where our DFT code holds a lanthanide's 4f shell in the core, it uses pslibrary's PAW files with an added f projector. That projector was set by agreement with VASP, so a repeat in VASP isn't wholly independent. Our DFT code often warns that a k-mesh, which is shifted off Γ, lacks the crystal's symmetry. For 107 bulk crystals with that warning, the HSE06 gaps were within 0.1 eV of VASP's. Its effect on the slabs is untested.", "warnings": ["Spin–orbit coupling may close or invert YNiBi's gap, which these edges don't allow for, so they may be out by a few tenths of an eV.", "The 4f electrons of Tb are held in the core, as for a trivalent atom, by pslibrary's PAW files with an added f projector that was set by agreement with VASP.", "Nothing tests how far the two crystals would react in time, or whether this interface could be grown. Other faces, endings or oxygen contents can give very different values."], "substrate": {"formula": "YNiBi", "space_group": "F-43m", "lattice_lengths_A": [6.427, 6.427, 6.427], "face": "(110)", "cells_in_the_ending": 1, "outer_planes_before_relaxing": "YNiBi, YNiBi at 2.3 Å", "on_the_relaxed_bare_face": "each element's outermost atom lies at a depth of 0.0 Å for Bi, 0.2 Å for Y and 0.4 Å for Ni", "hse06_gap_eV": 0.22, "r2scan_rvv10_gap_without_spin_orbit_coupling_eV": 0.3, "spin_orbit_coupling_included": true, "bare_ionisation_energy_eV": 3.67, "bare_electron_affinity_eV": 3.45}, "film": {"formula": "TbHg", "space_group": "Pm-3m", "lattice_lengths_A": [3.695, 3.695, 3.695], "face": "(110)", "cells_in_the_ending": 1, "outer_planes_before_relaxing": "TbHg, TbHg at 2.6 Å", "on_the_relaxed_bare_face": "each element's outermost atom lies at a depth of 0.0 Å for Tb and 0.1 Å for Hg", "note": "The lattice lengths are the unstrained crystal's, and the bare levels the strained film's.", "bare_work_function_eV": 3.73}, "fit": "3 cells of TbHg(110) on 2 of YNiBi(110), with [1-11] along [001], in 58.4 Å² and 90 atoms; the film is strained by +0.4% and +0.4% in the plane and −0.2% along its normal", "values": {"electron_barrier_eV": 0.12, "hole_barrier_eV": 0.1, "work_of_separation_J_per_m2": 1.97, "shortest_distance_across_A": 2.73, "interface_dipole_eV": 0.16}, "standard_errors": {}, "definitions": {"electron_barrier_eV": "The substrate's conduction edge less the Fermi level.", "hole_barrier_eV": "The Fermi level less the substrate's valence edge.", "work_of_separation_J_per_m2": "The energy to part the interface into two relaxed slabs, with the film still strained.", "shortest_distance_across_A": "The shortest distance between an atom of the substrate and one of the film.", "interface_dipole_eV": "How far joining raises the film's levels against the substrate's, from where a common vacuum level puts them."}, "search": ["the learned potential PET-MAD, with D3's dispersion, relaxed 32 placings, and has a work of separation of 1.99 J/m² for this one", "YNiBi ends, before relaxing and in one cell of its face, in YNiBi, YNiBi at 2.3 Å", "TbHg ends, before relaxing and in one cell of its face, in TbHg, TbHg at 2.6 Å", "the potential has no spin, and was given Y in place of Tb"], "other_endings": [], "bonding": "shortest distance across 2.73 Å (Hg–Ni, the film's atom first); contacts within 1.17 times their covalent radii and 0.7 Å of both atoms' shortest: Hg–Ni 3.4 per nm² at 2.73–2.81 Å, Tb–Ni 3.4 per nm² at 2.83–3.09 Å, Hg–Bi 1.7 per nm² at 3.11 Å, Tb–Bi 5.1 per nm² at 3.11–3.40 Å, Hg–Y 6.8 per nm² at 3.13–3.47 Å, Tb–Y 3.4 per nm² at 3.21–3.39 Å", "structure": {"cell_A": [[0.0, 6.427, 0.0], [-9.09, 0.0, 0.0], [0.0, 0.0, 48.0]], "symbols": "Y Ni Bi Y Ni Bi Y Ni Bi Y Ni Bi Y Ni Bi Y Ni Bi Y Ni Bi Y Ni Bi Y Ni Bi Y Ni Bi Y Ni Bi Y Ni Bi Y Ni Bi Y Ni Bi Y Ni Bi Y Ni Bi Y Ni Bi Y Ni Bi Y Ni Bi Y Ni Bi Tb Hg Tb Hg Tb Hg Tb Hg Tb Hg Tb Hg Tb Hg Tb Hg Tb Hg Tb Hg Tb Hg Tb Hg Tb Hg Tb Hg Tb Hg", "substrate_atoms": 60, "positions_from_the_learned_potential_A": [[-2.28, 3.21, 7.37], [-4.55, 1.53, 7.53], [-2.27, 0.04, 7.2], [-4.55, 6.43, 9.59], [-2.27, 4.82, 9.58], [-4.55, 3.23, 9.61], [-2.27, 3.21, 11.89], [-4.54, 1.61, 11.89], [-2.27, 0.0, 11.89], [-4.54, 0.0, 14.16], [-2.27, 4.82, 14.16], [-4.54, 3.21, 14.16], [-2.27, 3.21, 16.43], [-4.54, 1.61, 16.43], [-2.27, 0.0, 16.43], [-4.54, 0.0, 18.7], [-2.27, 4.82, 18.7], [-4.54, 3.21, 18.7], [-2.27, 3.21, 20.98], [-4.54, 1.61, 20.98], [-2.27, 0.0, 20.98], [-4.56, 0.01, 23.25], [-2.27, 4.81, 23.24], [-4.54, 3.23, 23.24], [-2.27, 3.22, 25.54], [-4.55, 1.64, 25.48], [-2.27, 6.43, 25.49], [-4.46, 0.16, 27.76], [-2.33, 4.77, 27.94], [-4.57, 3.33, 27.81], [-6.82, 3.21, 7.37], [-0.0, 1.53, 7.53], [-6.82, 0.04, 7.2], [-0.0, 6.43, 9.59], [-6.82, 4.82, 9.58], [-0.0, 3.23, 9.61], [-6.82, 3.21, 11.89], [0.0, 1.61, 11.89], [-6.82, 0.0, 11.89], [0.0, 0.0, 14.16], [-6.82, 4.82, 14.16], [0.0, 3.21, 14.16], [-6.82, 3.21, 16.43], [0.0, 1.61, 16.43], [-6.82, 0.0, 16.43], [0.0, 0.0, 18.7], [-6.82, 4.82, 18.7], [0.0, 3.21, 18.7], [-6.82, 3.21, 20.98], [0.0, 1.61, 20.98], [-6.82, 0.0, 20.98], [-9.08, 6.41, 23.23], [-6.81, 4.82, 23.26], [-0.0, 3.2, 23.25], [-6.81, 3.26, 25.53], [-9.09, 1.57, 25.47], [-6.83, 0.01, 25.57], [-0.1, 6.31, 27.77], [-6.7, 5.04, 28.05], [-9.01, 3.11, 27.76], [-1.84, 3.18, 40.77], [-1.84, 6.39, 40.8], [-0.32, 5.31, 38.18], [-3.36, 4.25, 38.21], [-1.84, 3.18, 35.58], [-1.84, 6.39, 35.58], [-0.34, 5.41, 32.91], [-3.25, 4.21, 32.94], [-1.89, 3.11, 30.15], [-2.05, 6.29, 30.25], [-4.87, 5.32, 40.77], [-4.87, 2.11, 40.8], [-3.35, 1.03, 38.18], [-6.39, 6.4, 38.21], [-4.87, 5.32, 35.58], [-4.87, 2.11, 35.58], [-3.32, 0.99, 33.02], [-6.4, 6.39, 33.02], [-5.01, 5.01, 30.51], [-4.68, 1.8, 30.56], [-7.9, 1.04, 40.77], [-7.9, 4.25, 40.8], [-6.38, 3.17, 38.18], [-0.33, 2.11, 38.21], [-7.9, 1.03, 35.58], [-7.9, 4.25, 35.58], [-6.41, 3.17, 33.06], [-0.34, 2.17, 32.9], [-7.63, 1.4, 30.32], [-7.99, 4.67, 30.42]], "relaxed_positions_A": [[-2.28, 3.21, 7.37], [-4.55, 1.53, 7.53], [-2.27, 0.04, 7.2], [-4.55, 6.43, 9.59], [-2.27, 4.82, 9.58], [-4.55, 3.23, 9.61], [-2.27, 3.21, 11.89], [-4.54, 1.61, 11.89], [-2.27, 0.0, 11.89], [-4.54, 0.0, 14.16], [-2.27, 4.82, 14.16], [-4.54, 3.21, 14.16], [-2.27, 3.21, 16.43], [-4.54, 1.61, 16.43], [-2.27, 0.0, 16.43], [-4.54, 0.0, 18.7], [-2.27, 4.82, 18.7], [-4.54, 3.21, 18.7], [-2.27, 3.21, 20.98], [-4.54, 1.61, 20.98], [-2.27, 0.0, 20.98], [-4.56, 0.0, 23.25], [-2.28, 4.82, 23.25], [-4.54, 3.22, 23.25], [-2.27, 3.21, 25.54], [-4.55, 1.62, 25.5], [-2.28, 6.42, 25.49], [-4.47, 0.14, 27.77], [-2.33, 4.76, 27.91], [-4.58, 3.31, 27.79], [-6.82, 3.21, 7.37], [-0.0, 1.53, 7.53], [-6.82, 0.04, 7.2], [-0.0, 6.43, 9.59], [-6.82, 4.82, 9.58], [-0.0, 3.23, 9.61], [-6.82, 3.21, 11.89], [0.0, 1.61, 11.89], [-6.82, 0.0, 11.89], [0.0, 0.0, 14.16], [-6.82, 4.82, 14.16], [0.0, 3.21, 14.16], [-6.82, 3.21, 16.43], [0.0, 1.61, 16.43], [-6.82, 0.0, 16.43], [0.0, 0.0, 18.7], [-6.82, 4.82, 18.7], [0.0, 3.21, 18.7], [-6.82, 3.21, 20.98], [0.0, 1.61, 20.98], [-6.82, 0.0, 20.98], [-9.08, 6.41, 23.24], [-6.82, 4.82, 23.26], [-0.0, 3.2, 23.25], [-6.82, 3.25, 25.52], [-9.1, 1.57, 25.49], [-6.83, 0.01, 25.57], [-0.11, 6.28, 27.79], [-6.74, 5.0, 27.99], [-9.02, 3.08, 27.75], [-1.83, 3.22, 40.73], [-1.83, 6.43, 40.75], [-0.3, 5.35, 38.14], [-3.34, 4.29, 38.16], [-1.82, 3.21, 35.54], [-1.82, 6.43, 35.54], [-0.32, 5.48, 32.88], [-3.18, 4.25, 32.93], [-1.85, 3.16, 30.19], [-2.05, 6.29, 30.24], [-4.86, 5.36, 40.73], [-4.86, 2.14, 40.75], [-3.33, 1.07, 38.14], [-6.37, 6.43, 38.16], [-4.85, 5.36, 35.54], [-4.85, 2.14, 35.54], [-3.32, 1.03, 33.0], [-6.41, 6.38, 32.99], [-4.97, 4.98, 30.52], [-4.63, 1.8, 30.51], [-7.89, 1.07, 40.73], [-7.89, 4.29, 40.75], [-6.36, 3.21, 38.14], [-0.31, 2.15, 38.16], [-7.88, 1.07, 35.54], [-7.88, 4.29, 35.54], [-6.39, 3.21, 33.05], [-0.34, 2.25, 32.96], [-7.59, 1.41, 30.34], [-7.94, 4.66, 30.42]], "largest_force_eV_per_A": 0.024}, "run_times": ["structure search with the learned potential PET-MAD and D3 (90 atoms): 137 s on 16 vCPUs (AMD EPYC).", "r²SCAN+rVV10 potentials and edges of a bulk crystal in our DFT code (3 atoms): 10 s on 16 vCPUs (AMD EPYC).", "HSE06 band edges of a bulk crystal in our DFT code (3 atoms): 12 s on 16 vCPUs (AMD EPYC).", "r²SCAN+rVV10 relaxation of a slab in our DFT code, 3 runs (30 to 90 atoms): 65 to 372 s each on 16 vCPUs (AMD EPYC, Intel Xeon).", "r²SCAN+rVV10 single point of a slab in our DFT code, 3 runs (30 to 90 atoms): 64 to 362 s each on 16 vCPUs (Intel Xeon)."]}